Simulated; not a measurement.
{"material": "amorphous Al₅₉Mg₂₂Si₁₉ oxide", "family": "silicate, aluminate and oxynitride glasses", "design": {"Al": 59, "Mg": 22, "Sr": 0, "La": 0, "Y": 0, "Sc": 0, "Ta": 0, "Ti": 0, "nitrogen": 0}, "nominal_atomic_percent": {"Al": 23.74, "Mg": 8.85, "Si": 7.65, "O": 59.76}, "method": "One small cell of this glass, which a learned potential quenched from the melt. r²SCAN in the DFT code relaxed the atoms without spin, in a cell whose volume the potential had set, and HSE06 was run on the result. A gap lies between a cell's highest filled and lowest empty levels at Γ, so tail and defect states count. The formation energy is from the elements' crystals and O₂ and N₂ molecules, with no correction. The quench is many orders of magnitude faster than any real melt's, and the glass has no hydrogen or pores, so a deposited film may be denser or lighter. This composition may crystallise or unmix when it is really melted.", "check_against_measurements": "None of these values has been checked against measurements.", "atoms_in_the_cell": {"Al": 18, "Mg": 7, "O": 46, "Si": 6}, "shows_crystalline_order": false, "formation_energy_ev_per_atom": -3.042, "r2scan_gap_ev": 4.261, "hse06_gap_ev": 5.358, "relaxation": {"converged": true, "steps": 6, "energy_change_ev": -0.083, "largest_force_left_ev_per_angstrom": 0.032}, "structure_from_the_learned_potential": {"cubic_cell_side_angstrom": 9.794, "positions_angstrom": {"Al": [[7.504, 7.949, 4.979], [7.896, 3.025, 3.608], [3.992, 9.338, 1.404], [1.286, 5.9, 0.815], [5.267, 2.56, 5.145], [1.143, 2.802, 1.668], [3.861, 5.899, 9.092], [8.321, 5.072, 5.886], [1.352, 0.828, 7.366], [9.78, 0.353, 4.525], [1.654, 5.598, 6.749], [3.665, 5.915, 2.644], [8.536, 3.735, 0.53], [3.446, 1.873, 9.382], [6.106, 3.958, 8.189], [5.589, 9.584, 6.652], [3.276, 3.478, 7.03], [6.119, 1.47, 9.448]], "Mg": [[6.236, 6.726, 7.763], [2.956, 0.325, 4.547], [8.262, 9.401, 7.391], [7.425, 8.448, 0.407], [8.707, 5.912, 2.776], [0.844, 9.002, 9.589], [6.003, 0.616, 3.393]], "O": [[4.99, 3.556, 6.578], [2.382, 2.01, 0.873], [3.062, 4.476, 3.317], [8.231, 6.384, 4.684], [2.183, 9.197, 8.104], [1.22, 0.905, 5.639], [8.61, 3.614, 5.044], [2.545, 2.086, 7.827], [5.339, 6.089, 2.964], [1.218, 2.681, 3.435], [4.51, 0.565, 0.079], [4.864, 2.788, 8.946], [8.507, 5.216, 9.424], [8.182, 4.079, 2.249], [9.71, 0.473, 8.249], [2.916, 7.319, 3.342], [0.659, 6.822, 2.21], [8.094, 7.6, 8.441], [4.147, 7.403, 8.159], [3.494, 2.33, 4.847], [6.19, 2.698, 3.677], [7.069, 5.058, 7.067], [2.202, 7.164, 6.364], [9.683, 5.693, 7.054], [5.33, 8.134, 1.218], [7.534, 6.995, 1.707], [2.048, 4.15, 5.751], [6.984, 0.794, 1.194], [0.678, 4.305, 0.924], [1.112, 9.226, 3.542], [0.746, 6.873, 9.213], [6.427, 8.06, 6.353], [3.891, 9.236, 6.245], [4.146, 0.215, 2.991], [3.074, 5.897, 0.892], [8.598, 1.197, 3.287], [8.667, 9.172, 5.446], [2.29, 8.712, 1.221], [6.561, 8.458, 3.581], [9.371, 2.119, 1.023], [6.498, 0.285, 8.125], [9.158, 9.251, 1.12], [5.884, 0.955, 5.433], [2.783, 4.937, 8.0], [7.263, 2.943, 9.254], [5.485, 5.392, 9.025]], "Si": [[2.385, 3.413, 4.272], [9.137, 6.329, 8.527], [1.695, 8.055, 2.624], [3.079, 8.197, 7.211], [6.141, 7.35, 2.417], [8.574, 0.851, 1.625]]}}, "structure_relaxed_by_dft": {"cubic_cell_side_angstrom": 9.794, "positions_angstrom": {"Al": [[7.492, 7.951, 4.98], [7.903, 3.036, 3.615], [3.968, 9.376, 1.425], [1.298, 5.882, 0.805], [5.29, 2.573, 5.161], [1.163, 2.753, 1.618], [3.857, 5.883, 9.069], [8.32, 5.066, 5.892], [1.333, 0.846, 7.366], [9.78, 0.326, 4.522], [1.653, 5.629, 6.739], [3.709, 5.901, 2.621], [8.538, 3.723, 0.536], [3.443, 1.851, 9.346], [6.112, 3.962, 8.212], [5.585, 9.583, 6.677], [3.268, 3.464, 6.924], [6.113, 1.477, 9.472]], "Mg": [[6.231, 6.708, 7.747], [2.951, 0.339, 4.567], [8.262, 9.407, 7.395], [7.391, 8.478, 0.391], [8.681, 5.933, 2.764], [0.861, 9.063, 9.624], [5.987, 0.628, 3.412]], "O": [[5.012, 3.57, 6.592], [2.311, 1.84, 0.8], [3.1, 4.435, 3.246], [8.211, 6.376, 4.685], [2.198, 9.241, 8.138], [1.217, 0.888, 5.636], [8.612, 3.606, 5.063], [2.552, 2.098, 7.783], [5.383, 6.074, 2.947], [1.259, 2.659, 3.389], [4.508, 0.554, 0.07], [4.873, 2.784, 8.977], [8.511, 5.232, 9.464], [8.199, 4.089, 2.26], [9.706, 0.481, 8.26], [2.946, 7.291, 3.347], [0.671, 6.782, 2.216], [8.101, 7.596, 8.438], [4.127, 7.399, 8.157], [3.484, 2.38, 4.924], [6.198, 2.692, 3.686], [7.084, 5.055, 7.082], [2.151, 7.219, 6.381], [9.679, 5.686, 7.063], [5.314, 8.175, 1.256], [7.527, 7.03, 1.695], [2.022, 4.209, 5.681], [6.969, 0.81, 1.226], [0.727, 4.269, 0.883], [1.12, 9.184, 3.564], [0.754, 6.875, 9.212], [6.43, 8.066, 6.367], [3.886, 9.244, 6.258], [4.121, 0.274, 3.004], [3.083, 5.892, 0.871], [8.593, 1.19, 3.302], [8.653, 9.177, 5.45], [2.289, 8.685, 1.243], [6.547, 8.47, 3.59], [9.358, 2.107, 1.023], [6.505, 0.26, 8.164], [9.141, 9.258, 1.122], [5.882, 0.968, 5.472], [2.8, 4.931, 7.94], [7.278, 2.932, 9.243], [5.485, 5.4, 9.025]], "Si": [[2.399, 3.423, 4.231], [9.139, 6.329, 8.543], [1.706, 8.011, 2.636], [3.067, 8.225, 7.234], [6.135, 7.371, 2.414], [8.558, 0.848, 1.642]]}}, "run_times": ["a learned potential's quench at 7 K/ps in LAMMPS, 4 melts to a run, 4 runs (398 to 402 atoms): 2,803 to 4,567 s each on 4 vCPUs (AMD EPYC, Intel Xeon).", "a learned potential's quench of 6 small cells in LAMMPS (77 atoms): 204 s on 4 vCPUs (AMD EPYC).", "r²SCAN relaxation, 6 runs (77 to 82 atoms): 13 to 45 s each on 16 vCPUs (AMD EPYC, Intel Xeon).", "r²SCAN single point, 6 runs (77 to 82 atoms): 5 to 14 s each on 16 vCPUs (AMD EPYC, Intel Xeon).", "HSE06 single point, 6 runs (77 to 82 atoms): 15 to 45 s each on 16 vCPUs (AMD EPYC, Intel Xeon)."]}